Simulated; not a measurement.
{"formula": "Pt5CuZn6", "space_group": "P2/m", "property": "Bader charges", "method": {"name": "r²SCAN, with Bader's analysis of the density", "program": "our DFT code", "known_error": "In our tests on over 100 crystals, our DFT code's and VASP's mean charges of an element differed by 0.01 e in the median, and by about 0.3 e at most, in perchlorates, where our DFT code's match a calculation with all the electrons."}, "notes": ["Sites are numbered by element in the order of the structure's list, and are given only where an element's atoms differ by 0.05 e or more.", "A Bader charge is not an oxidation state: in a salt it's usually smaller, and in an alloy it also counts how the atoms share the space.", "Our own script averages the atoms' charges, and gives any maximum of the density on a bond between two like atoms of a non-metal or metalloid to those atoms.", "Electrons between the atoms, as in an electride, count as an atom's unless the density has a maximum there.", "The values leave out spin–orbit coupling."], "caution": "The crystal's structure or ground state is in some doubt; see the notes after the results.", "structure": {"cell": {"a": 4.504, "b": 5.634, "c": 6.639, "beta": 96.34}, "sites": [["Pt", "1a", 0, 0, 0], ["Pt", "2m", 0.331, 0, 0.6691], ["Pt", "2n", 0.3255, 0.5, 0.6766], ["Cu", "1b", 0, 0.5, 0], ["Zn", "2j", 0.5, 0.2505, 0], ["Zn", "4o", 0.1725, 0.251, 0.3348]], "relaxed_in": "r²SCAN", "starting_structure": "a guess, made by putting other elements into another crystal's structure, and relaxing or resizing it with learned potentials"}, "values": {"mean_charges_e": {"Pt": -0.74, "Cu": 0.12, "Zn": 0.6}, "charges_of_unlike_sites_e": {"Pt1": -0.8, "Pt2": -0.67, "Pt3": -0.79}, "mean_basin_volumes_Å3": {"Pt": 18.5, "Cu": 12.2, "Zn": 10.5}}, "ground_state": {"method": "r²SCAN", "program": "our DFT code", "energy_above_hull_meV_per_atom": 0, "magnetic_order": "none"}, "notes_on_the_results": {"notes": ["The remaining notes are on the crystal's structure and ground state.", "Learned potentials relaxed some other structures of this formula and put them higher, and DFT didn't calculate them, so one may still be lower."]}, "run_times": {"this_property": ["Our DFT code, r²SCAN single point with Bader charges (12 atoms, 540 k-points): 26 s on 16 vCPUs (AMD EPYC)."]}}